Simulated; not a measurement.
{"formula": "RhNb3(PO4)6", "space_group": "R3", "property": "elastic stiffness", "method": {"name": "r²SCAN, from the stresses under strains of about 1% with the atoms relaxed, at 0 K", "program": "dft", "known_error": "In our tests of r²SCAN on semiconductors and insulators without moments, the bulk modulus was typically 6% from the measured one (167 crystals), and the shear modulus 4%, mostly too high (57)."}, "notes": ["The constants are the independent ones, in Voigt's notation, with x along a and y in the plane of a and b.", "The first three moduli are a polycrystal's, as Hill's means of Reuss's and Voigt's bounds, and they give the sound speeds and the Debye temperature. The hydrostatic bulk modulus is a single crystal's, in the limit of zero pressure. The minimum conductivity is Cahill's estimate of what vibrations alone would carry in the same solid fully disordered, at high temperature, and isn't the crystal's.", "An elastically stable crystal can still have unstable vibrations.", "The remaining notes are on the crystal's structure and ground state.", "In our tests on compounds of Rh, Ir, Pd, Pt or Au with oxygen or a halogen, the gap in r²SCAN was typically 30 to 50% narrower than HSE06's, which may itself be too wide."], "structure": {"cell": {"a": 8.567, "c": 22.302}, "sites": [["Rh", "3a", 0, 0, 0.0021], ["Nb", "3a", 0, 0, 0.217], ["Nb", "3a", 0, 0, 0.4987], ["Nb", "3a", 0, 0, 0.7131], ["P", "9b", 0.0056, 0.2798, 0.1044], ["P", "9b", 0.0082, 0.7183, 0.6076], ["O", "9b", 0.001, 0.8131, 0.2661], ["O", "9b", 0.0073, 0.8185, 0.5504], ["O", "9b", 0.0586, 0.2168, 0.7595], ["O", "9b", 0.0746, 0.2202, 0.0524], ["O", "9b", 0.1466, 0.4786, 0.1162], ["O", "9b", 0.1588, 0.4743, 0.8293], ["O", "9b", 0.1774, 0.7163, 0.3271], ["O", "9b", 0.1909, 0.7384, 0.6143]], "relaxed_in": "r²SCAN", "starting_structure": "a guess, made by putting other elements into another crystal's structure, and relaxing or resizing it with learned potentials"}, "values": {"bulk_modulus_GPa": 61.2, "shear_modulus_GPa": 43.5, "young_modulus_GPa": 106, "poisson_ratio": 0.21, "elastically_stable": true, "elastic_constants_GPa": {"C11": 127, "C12": 18.9, "C13": 46.2, "C33": 78.3, "C44": 56.1, "C14": -11.4, "C15": 1.1}, "density_g_per_cm3": 3.34, "hydrostatic_bulk_modulus_GPa": 60.7, "bulk_modulus_bounds_GPa": [60.7, 61.6], "shear_modulus_bounds_GPa": [39.1, 47.9], "universal_anisotropy_index": 1.1, "bulk_over_shear_modulus": 1.41, "young_moduli_along_x_y_z_GPa": [96.7, 96.7, 49.0], "linear_compressibilities_along_x_y_z_per_TPa": [4.5, 4.5, 7.46], "longitudinal_sound_speed_km_per_s": 5.97, "transverse_sound_speed_km_per_s": 3.61, "mean_sound_speed_km_per_s": 3.99, "debye_temperature_K": 494, "minimum_lattice_thermal_conductivity_W_per_m_K": 1.3}, "ground_state": {"method": "r²SCAN", "program": "dft", "energy_above_hull_meV_per_atom": 0, "magnetic_order": "none"}, "run_times": {"this_property": ["r²SCAN relaxation in a fixed cell for the elastic constants, 5 runs (34 atoms, 50 k-points): from 19 s (4 steps) to 85 s (7 steps) on 16 vCPUs (AMD EPYC), summing to 5.4 min."]}}